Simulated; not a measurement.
{"property": "segregation of a dopant, solute or vacancy to a planar fault", "host": "AlSb", "host_structure": "zinc-blende", "fault": "intrinsic stacking fault on (1 1 1)", "guest": "Te on a site of Sb, at a charge of +1", "series": ["Guests on sites of Sb at the intrinsic stacking fault on (1 1 1) in zinc-blende AlSb"], "definition": "A segregation energy is that of the cell with the guest at a site, less that with it at the reference, 13.8 Å from the fault's middle. A negative one means that the fault binds the guest. The cell has a uniform background of opposite charge, and no free carriers. The record is for this charge alone, which needn't be the stable one. The fault is polar: in r²SCAN an electron's potential energy steps by +0.005 eV across it, as the height rises towards the cation face. So a positive guest lies 0.005 eV higher anywhere below the fault, until free carriers screen the step. Its energies are shifted to count from the crystal on the other side, with the repeated cell's own field taken out. Every method takes r²SCAN's step, so they agree more than they otherwise would. ", "method": "r²SCAN in VASP 6.6.1, with plane waves and PAW, in a fixed periodic cell of 192 sites, in which the faults lie 29 Å apart and the guest 15.1 Å from its images. The learned potential PET-MAD, which knows no charge, relaxed 20 starts, with the guest or its neighbours pushed off each site. r²SCAN relaxed every atom, from each ideal site, shaken and without symmetry. It took the PAW files Sb_GW, Al and Te_GW, and our own optimiser moved the atoms. Any Bader charges are critic2's, on VASP's grid, and any moments are within the PAW spheres. The plane waves had a cutoff of 350 eV, with Gaussian smearing of 0.01 eV, and energies are taken to zero width. The k-mesh was 2×2×1, shifted off Γ. Each final structure was run with and without spin, unless it had closed shells and a gap of over 0.4 eV, and the lower state kept. HSE06 and PBEsol repeated the main sites as single points on r²SCAN's structures, at 350 and 350 eV. The structures were scaled by 0.998 for PBEsol, which brings the pure host to that functional's own volume. HSE06 began from r²SCAN's spin, at the one k-point (¼, ¼, ¼) and with a coarser grid for the orbitals, and its energies add r²SCAN's change from those to its own mesh and grid. There is no spin–orbit coupling, and no vibration or temperature. Neighbours are listed out to 3.26 Å, or to 1.22 times the nearest one's distance if that is more. The clean fault's and the perfect crystal's values are from smaller cells, with their own meshes and cutoffs. VASP's warning BRMIX is harmless where it comes from starting a charged cell with neutral atoms' densities.", "known_errors": "No segregation energy has been checked against a measurement. Wider or longer cells moved ten guests' energies by 0.003 eV (3%) on average, and at most by 0.019. A search with about three times the starts, and harder shakes, changed one of 32 cases drawn at random by over 0.01 eV: an interstitial H, by 0.08. None of those guests had a lone pair. Any checks and tests that are quoted were made in another program, our DFT code, on like cells. On 33 cases in semiconductors, the two programs' segregation energies differed on average by 0.005 eV (2%) in r²SCAN and 0.004 (2%) in HSE06, and at most by 0.04 of 1.5 eV.", "segregation_energy_on_the_site_nearest_the_fault's_middle_eV": {"r2SCAN": -0.011, "HSE06": -0.006, "PBEsol": -0.007}, "agreement": "A method is within 0.01 of zero, so the sign is unsure. They span 0.005, or 62% of their mean size.", "sites": [{"height_ang": -0.45, "segregation_energy_eV": {"r2SCAN": -0.011, "HSE06": -0.006, "PBEsol": -0.007}, "r2SCAN": {"without_the_guest": {"stacking": "hexagonal", "neighbours_ang": "3 Al at 2.679, 1 Al at 2.688"}, "neighbours_ang": "3 Al at 2.772, 1 Al at 2.781", "move_off_the_site_ang": 0.0, "bader_charge_e": -1.4, "gap_on_a_mesh_that_misses_the_band_edges_eV": 1.54}}, {"height_ang": 3.14, "segregation_energy_eV": {"r2SCAN": -0.008, "HSE06": -0.006, "PBEsol": -0.006}, "r2SCAN": {"without_the_guest": {"stacking": "hexagonal", "neighbours_ang": "3 Al at 2.677, 1 Al at 2.688"}, "neighbours_ang": "3 Al at 2.772, 1 Al at 2.779", "move_off_the_site_ang": 0.0, "bader_charge_e": -1.4, "gap_on_a_mesh_that_misses_the_band_edges_eV": 1.57}}, {"height_ang": -4.03, "segregation_energy_eV": {"r2SCAN": 0.0}, "r2SCAN": {"without_the_guest": {"stacking": "cubic", "neighbours_ang": "4 Al at 2.678"}, "neighbours_ang": "4 Al at 2.771", "move_off_the_site_ang": 0.0, "bader_charge_e": -1.4, "gap_on_a_mesh_that_misses_the_band_edges_eV": 1.56}}, {"height_ang": -11.17, "segregation_energy_eV": {"r2SCAN": 0.006}, "r2SCAN": {"without_the_guest": {"stacking": "cubic", "neighbours_ang": "4 Al at 2.676"}, "neighbours_ang": "4 Al at 2.769", "move_off_the_site_ang": 0.0, "bader_charge_e": -1.4, "gap_on_a_mesh_that_misses_the_band_edges_eV": 1.55}}, {"height_ang": 13.84, "role": "the reference", "stands_at_eV": 0.0, "r2SCAN": {"without_the_guest": {"stacking": "cubic", "neighbours_ang": "4 Al at 2.676"}, "neighbours_ang": "4 Al at 2.770", "move_off_the_site_ang": 0.0, "bader_charge_e": -1.4, "gap_on_a_mesh_that_misses_the_band_edges_eV": 1.55}}], "clean_fault_r2SCAN": {"energy_mJ_per_m2": 29.4, "expansion_along_the_normal_ang": 0.032, "volume_for_each_site_ang3": 29.55}, "perfect_crystal_r2SCAN": {"space_group": "F-43m (216)", "unstrained_cell_to_which_the_indices_refer": {"a_ang": 6.181, "b_ang": 6.181, "c_ang": 6.181, "alpha": 90.0, "beta": 90.0, "gamma": 90.0}, "bulk_modulus_at_fixed_shape_and_sites_GPa": 56, "unstrained_gap_on_its_own_denser_mesh_eV": 1.49}, "structures_r2SCAN": {"about": "The atoms are those nearest the guest, in Å from it, with z along the fault's normal.", "cell_ang": [[13.112, -7.57, 0.0], [0.0, 15.14, 0.0], [0.0, 0.0, 28.58]], "at_a_height_of_-0.45_ang": ["Te 0.000 0.000 0.000", "Al 2.262 1.307 0.930", "Al -2.262 1.306 0.930", "Al 0.000 -2.612 0.930", "Al 0.000 0.001 -2.781", "Sb 4.375 -0.016 -0.013", "Sb -2.203 -3.780 -0.013", "Sb 2.202 -3.781 -0.013", "Sb 2.173 3.798 -0.013", "Sb -4.376 -0.016 -0.013", "Sb -2.174 3.798 -0.013", "Sb 2.200 1.270 -3.582", "Sb 0.000 -2.540 -3.582", "Sb -2.200 1.270 -3.582", "Sb 0.000 -2.518 3.599", "Sb 2.181 1.260 3.599", "Sb -2.182 1.260 3.599", "Al 0.000 0.001 4.499"], "at_the_reference": ["Te 0.000 0.000 0.000", "Al 0.000 0.000 -2.768", "Al 2.261 -1.305 0.925", "Al -2.262 -1.306 0.926", "Al 0.000 2.612 0.925", "Sb 0.000 2.511 3.583", "Sb 2.175 -1.256 3.583", "Sb -2.174 -1.256 3.584", "Sb 2.201 3.783 -0.012", "Sb 4.376 0.014 -0.012", "Sb -2.176 -3.797 -0.012", "Sb 2.176 -3.797 -0.012", "Sb -4.376 0.014 -0.012", "Sb -2.200 3.783 -0.012", "Sb 2.199 1.269 -3.565", "Sb 0.000 -2.539 -3.565", "Sb -2.199 1.269 -3.565"]}, "run_times": ["r²SCAN relaxation of the perfect crystal, in VASP (2 atoms): 139 s on 16 vCPUs (AMD EPYC).", "r²SCAN relaxation of a fault, with single points of it and of the perfect crystal, in VASP, 2 runs (16 to 28 atoms): 606 to 911 s each on 32 vCPUs (AMD EPYC, Intel Xeon).", "a search of a guest's sites and forms on the learned potential PET-MAD (192 atoms): 48 s on 16 vCPUs (Intel Xeon).", "r²SCAN runs of the wide cell without a guest, in VASP, 2 runs (192 atoms): 1,445 to 4,555 s each on 32 vCPUs (AMD EPYC).", "r²SCAN relaxation and single point of a guest at one site, in VASP, 5 runs (192 atoms): 2,094 to 3,285 s each on 32 vCPUs (AMD EPYC, Intel Xeon).", "HSE06 single points on r²SCAN's structures, in VASP, 3 runs (192 atoms): 2,110 to 2,833 s each on 32 vCPUs (AMD EPYC).", "PBEsol search for the perfect crystal's volume, in VASP (2 atoms): 26 s on 16 vCPUs (AMD EPYC).", "PBEsol single points on r²SCAN's structures, in VASP, 3 runs (192 atoms): 373 to 478 s each on 32 vCPUs (AMD EPYC, Intel Xeon)."]}